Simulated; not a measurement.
{"formula": "Ba8Bi4Zr3O24", "space_group": "I4/mmm", "property": "phonon spectrum", "method": {"name": "harmonic phonons by finite displacements in r²SCAN", "program": "Our DFT code for the forces and phonopy 4.13 for the interpolation, with our own scripts for the force constants and sums", "known_error": "In our tests of r²SCAN, 11 of 136 crystals with a measured structure had an imaginary mode, and in 7 crystals whose lowest mode was at 20i to 73i cm⁻¹, VASP's lay within 9 cm⁻¹ of it."}, "notes": ["The force constants are from frozen waves at 4 distinct wavevectors, on a superlattice that is at least 16 Å across.", "The LO–TO splitting is from Born charges and ε∞ found by perturbation theory in our DFT code with r²SCAN.", "The zone's boundary is listed only where a wave doubles the cell.", "The dispersion's lines are in the reciprocal axes of the conventional cell, and run from Γ up to the wave that doubles the primitive cell. A point with * is interpolated, which is least sure for the lowest branches, and can make a real mode imaginary. At ζ = 0 the longitudinal modes have their shift for that direction. Only the lowest and the highest modes are listed, and … stands for the rest.", "A negative frequency is an imaginary one.", "Wavevectors q are in the reciprocal axes of the conventional cell.", "The vibrations are calculated without spin–orbit coupling, which can shift them with such heavy atoms.", "The remaining notes are on the crystal's structure and ground state.", "The gap in r²SCAN is typically 20 to 30% too narrow, by our tests."], "caution": "Some of these results are doubtful; see the notes after them.", "structure": {"cell": {"a": 8.45, "c": 16.993}, "sites": [["Ba", "16m", 0.2346, 0.2346, 0.3813], ["Bi", "4c", 0, 0.5, 0], ["Bi", "4e", 0, 0, 0.244], ["Zr", "2a", 0, 0, 0], ["Zr", "4d", 0, 0.5, 0.25], ["O", "4e", 0, 0, 0.123], ["O", "4e", 0, 0, 0.3628], ["O", "8g", 0, 0.5, 0.1272], ["O", "8i", 0.2457, 0, 0], ["O", "8j", 0.2363, 0.5, 0], ["O", "16n", 0, 0.2524, 0.2459]], "relaxed_in": "r²SCAN", "starting_structure": "a guess, made by putting other elements into another crystal's structure, and relaxing or resizing it with learned potentials"}, "values": {"has_imaginary_modes": true, "most_imaginary_frequency_cm-1": -60, "most_imaginary_at": "Γ", "highest_frequency_cm-1": 773, "optical_frequencies_at_gamma_cm-1": [-60, -59, -59, 52, 60, 64, 64, 64, 78, 78, 79, 79, 80, 83, 84, 84, 90, 91, 92, 92, 93, 97, 98, 100, 100, 106, 106, 108, 108, 111, 111, 113, 113, 123, 127, 131, 131, 136, 145, 145, 151, 180, 189, 194, 194, 195, 195, 201, 201, 203, 207, 207, 213, 213, 221, 222, 232, 232, 235, 235, 236, 237, 237, 238, 238, 245, 266, 266, 272, 273, 278, 278, 281, 293, 296, 296, 299, 301, 301, 317, 317, 339, 340, 340, 385, 389, 389, 392, 392, 397, 512, 513, 522, 522, 525, 525, 527, 530, 530, 538, 538, 539, 552, 585, 598, 618, 636, 636, 665, 674, 685, 742, 746, 772], "frequencies_at_zone_boundary_cm-1": {"q = (0, 0, 1)": [-54, -5, -5, 47, 50, 50, 53, 53, 61, 64, 72, 72, 81, 81, 82, 83, 83, 83, 84, 84, 88, 93, 94, 96, 96, 96, 97, 97, 98, 98, 102, 106, 106, 108, 115, 115, 122, 129, 129, 137, 142, 142, 146, 148, 190, 190, 193, 195, 196, 196, 205, 205, 207, 207, 208, 214, 219, 221, 226, 226, 231, 231, 236, 236, 238, 239, 239, 244, 244, 244, 255, 255, 261, 261, 292, 292, 296, 300, 311, 311, 322, 325, 325, 335, 335, 351, 375, 377, 384, 384, 395, 398, 398, 510, 522, 522, 527, 527, 527, 529, 529, 536, 539, 541, 549, 552, 595, 620, 636, 636, 660, 660, 676, 695, 744, 746, 773], "q = (1/2, 0, 1/2)": [-22, 51, 56, 58, 60, 61, 62, 70, 71, 74, 78, 78, 79, 81, 85, 87, 89, 90, 90, 92, 92, 95, 96, 98, 99, 101, 102, 103, 106, 106, 108, 111, 113, 114, 115, 118, 127, 127, 138, 140, 141, 142, 142, 145, 151, 156, 170, 180, 183, 191, 192, 196, 202, 203, 213, 216, 220, 220, 223, 224, 232, 234, 236, 238, 244, 251, 253, 256, 262, 265, 272, 273, 274, 275, 284, 287, 288, 293, 300, 303, 305, 324, 325, 329, 336, 360, 372, 376, 386, 387, 388, 393, 393, 504, 506, 512, 519, 524, 524, 529, 532, 541, 544, 552, 562, 567, 594, 598, 636, 645, 655, 671, 680, 693, 743, 743, 770], "q = (1/2, 1/2, 0)": [58, 60, 61, 64, 69, 69, 70, 71, 71, 72, 73, 76, 82, 84, 86, 87, 88, 89, 92, 92, 98, 98, 99, 102, 102, 105, 109, 110, 110, 111, 113, 115, 120, 125, 126, 127, 127, 131, 140, 141, 141, 143, 144, 145, 148, 150, 155, 157, 160, 166, 171, 190, 203, 207, 213, 218, 219, 220, 223, 226, 231, 235, 238, 243, 250, 253, 256, 260, 262, 266, 270, 271, 273, 282, 288, 290, 296, 299, 303, 304, 314, 315, 318, 320, 328, 373, 375, 377, 379, 383, 386, 387, 388, 486, 486, 503, 513, 522, 528, 539, 545, 550, 550, 559, 560, 564, 593, 597, 625, 654, 664, 670, 685, 691, 739, 742, 768]}, "dispersion_cm-1": {"(ζ, 0, 0)": {"ζ = 0": [-60, -59, -59, 0, 0, 0, 52, 60, 64, 64, 64, 78, 78, 79, 80, 80, 83, 84, 84, 90, "…", 674, 685, 742, 746, 772], "ζ = 1/2*": [-41, 50, 52, 59, 62, 62, 66, 69, 73, 74, 77, 78, 80, 83, 85, "…", 686, 688, 741, 744, 770], "ζ = 1": [-54, -5, -5, 47, 50, 50, 53, 53, 61, 64, 72, 72, 81, 81, 82, 83, 83, 83, 84, 84, 88, "…", 676, 695, 744, 746, 773]}, "(ζ, ζ, 0)": {"ζ = 0": [-60, -59, -59, 0, 0, 0, 52, 60, 64, 64, 64, 78, 78, 79, 80, 80, 83, 84, 84, 90, "…", 674, 685, 742, 746, 772], "ζ = 1/4*": [17, 40, 41, 41, 60, 62, 64, 65, 66, 69, 71, 75, 76, 78, 79, "…", 681, 688, 741, 744, 770], "ζ = 1/2": [58, 60, 61, 63, 69, 69, 70, 71, 71, 72, 73, 76, 82, 84, 86, "…", 685, 691, 739, 742, 768]}, "(0, 0, ζ)": {"ζ = 0": [-60, -59, -59, 0, 0, 0, 52, 60, 64, 64, 64, 78, 78, 79, 79, 80, 83, 84, 84, 90, 92, 92, 93, "…", 674, 708, 742, 746, 772], "ζ = 1/2*": [-57, -29, -29, 29, 29, 50, 53, 60, 63, 63, 64, 70, 70, 81, 82, 82, 83, 83, 83, 86, 86, 87, "…", 675, 702, 744, 745, 773], "ζ = 1": [-54, -5, -5, 47, 50, 50, 53, 53, 61, 64, 72, 72, 81, 81, 82, 83, 83, 83, 84, 84, 88, "…", 676, 695, 744, 746, 773]}}, "density_of_states": {"bin_width_cm-1": 40, "percent_of_modes": [1, 10, 18, 9, 6, 10, 9, 7, 3, 6, 0, 0, 3, 7, 3, 1, 3, 1, 2, 1], "percent_imaginary": 0.6}, "mean_frequency_cm-1": null, "zero_point_energy_meV_per_atom": null, "vibrational_entropy_J_per_K_mol_atoms": null, "isochoric_heat_capacity_J_per_K_mol_atoms": null}, "ground_state": {"method": "r²SCAN", "program": "our DFT code", "energy_above_hull_meV_per_atom": 0, "magnetic_order": "none"}, "notes_on_the_results": {"notes": ["There are imaginary modes at 3 of the 4 wavevectors that were calculated. The lowest calculated mode is 60i cm⁻¹ at Γ. It has 100% of its kinetic energy on O, and moves the atoms mostly perpendicular to c. O moves furthest. So the crystal would distort at 0 K, unless zero-point motion prevents it. Heat can make such a structure stable, which harmonic phonons can't show.", "The optical frequencies at Γ are without the shift of the longitudinal modes, which takes none above the highest.", "The sums over the modes don't count as values, since they need every mode to be real. With every imaginary mode, which is 0.6% of all, taken as a real one of the same size, the sums over the zone give a mean frequency of 271 cm⁻¹, a zero-point energy of 50.3 meV per atom, and at 298 K an entropy of 27.4 and a heat capacity of 20.9 J/(K·mol of atoms). The lowest gap in the spectrum runs from 402 to 485 cm⁻¹."]}, "run_times": {"this_property": ["Our DFT code, r²SCAN single point, 94 runs: from 20 s (39 atoms, 4×4×4 k-mesh) to 6.1 min (78 atoms, 32 k-points) on 16 vCPUs, summing to 2.1 h.", "Our DFT code, r²SCAN DFPT permittivity and Born charges with their ground state (39 atoms, 32 k-points, further k-points of its own for the field's response): 28 s on 16 vCPUs (AMD EPYC).", "phonopy, phonon spectrum and thermal properties from given force constants (39 atoms): 8 s on 4 vCPUs (AMD EPYC).", "phonopy, phonon density of states from given force constants (39 atoms): 3 s on 4 vCPUs (AMD EPYC).", "phonopy, phonon dispersion from given force constants (39 atoms): 2 s on 4 vCPUs (AMD EPYC).", "Together these used 34 vCPU-hours."]}}